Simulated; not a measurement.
{"material": "P2₁/c Bi₂O₃(10-1) on P-4m2 Ga₂AsP(001) [zincblende (100)]", "family": "junctions of semiconductors and insulators", "design": {"substrate": "Ga2AsP", "film": "Bi2O3", "fit": 1}, "method": "One abrupt interface between two stoichiometric slabs in vacuum, at 0 K, with the film strained to the substrate. Indices are on the axes of each space group's standard setting. Each crystal was relaxed beforehand in r²SCAN+rVV10 in VASP. The learned potential PET-MAD ranked its faces and endings, and with D3 chose the arrangement, and but for magnetic metals and some other magnets set the film's thinning and inner displacements and each slab's far face, which DFT holds as they are. r²SCAN+rVV10 in our DFT code (PAW, 480 eV, dipole correction) relaxed up to 6 Å on each side of the interface, and the same atoms of each slab alone, for up to three pairs of endings. The values are those of the pair with the highest work of separation less the cost of its two cuts, which is the potential's less what the bare slabs gain in DFT. Band edges are those of the unstrained bulk crystals in HSE06, plus any spin–orbit shift, lined up by the atoms' potentials in each slab's middle, and followed to the interface along any field there. The spin–orbit shifts of Bi₂O₃ are HSE06's own, on that build. They're how far the whole zone's edges move, against the mean potential, when the coupling is turned on. The spin–orbit shifts of Ga₂AsP are from r²SCAN in VASP.", "check_against_measurements": {"summary": "The valence offsets were compared with published measurements on 103 pairs, whatever face was measured, and the conduction offsets on 40, many of them derived from measured gaps. They were 0.91 and 0.93 eV off (root mean square). Half of the valence offsets were within 0.38 eV, but 19 missed by over 1 eV, and the worst by 3.9 eV. Sorted afterwards, those with a face that is said to be made neutral by a partly filled plane, or with a warning of a field, did no better than predicting no change, and those with a gap of over 6 eV were about 1.2 eV off. The work and the dipole are unchecked. About a fifth of the library was added after this comparison: most of its magnets, ordered alloys and semimetals, every crystal of over 24 atoms, and those with Pr, Nd or a noble gas.", "properties": {"valence offset": {"bar": "missed, with a mean error in a change of 0.92 eV, against a bar of 0.35 and 1.76 for predicting no change", "least_change_taken_as_resolved": "0.95 eV"}, "conduction offset": {"bar": "missed, with a mean error in a change of 0.70 eV, against a bar of 0.35 and 1.42 for predicting no change", "least_change_taken_as_resolved": "0.95 eV"}}}, "warnings": ["Under this face, Ga₂AsP's ordered cell has planes with unlike shares of As and P, where a random alloy's are alike. So its bare levels and the values belong to this ordering and ending, and needn't be the alloy's.", "Ga₂AsP is a small ordered cell, which stands for a crystal whose mixed atoms are usually disordered. Its gap and band edges may differ from a random one's by a few tenths of an eV.", "Nothing tests how far the two crystals would react in time, or whether this interface could be grown. Other faces, endings or oxygen contents can give very different values."], "caution": "Some of these results are doubtful; see the notes after them.", "substrate": {"formula": "Ga2AsP", "space_group": "P-4m2", "lattice_lengths_A": [3.912, 3.912, 5.561], "face": "(001)", "cells_in_the_ending": 2, "outer_planes_before_relaxing": "Ga, P₂ at 1.3 Å, Ga₂ at 2.7 Å", "on_the_relaxed_bare_face": "each element's outermost atom lies at a depth of 0.0 Å for Ga, 0.2 Å for P and 3.1 Å for As", "hse06_gap_eV": 1.76, "r2scan_rvv10_gap_without_spin_orbit_coupling_eV": 1.45, "spin_orbit_coupling_included": true, "bare_ionisation_energy_eV": 5.08, "bare_electron_affinity_eV": 3.32}, "film": {"formula": "Bi2O3", "space_group": "P2_1/c", "lattice_lengths_A": [5.869, 8.058, 7.445], "face": "(10-1)", "cells_in_the_ending": 1, "outer_planes_before_relaxing": "BiO, BiO at 0.7 Å, O at 1.0 Å, O₂ at 1.9 Å (the cut goes through a plane of Bi₂O₂, and leaves it partly filled, with BiO)", "on_the_relaxed_bare_face": "each element's outermost atom lies at a depth of 0.0 Å for O and 0.1 Å for Bi", "note": "The lattice lengths are the unstrained crystal's, and the bare levels the strained film's.", "hse06_gap_eV": 2.94, "r2scan_rvv10_gap_without_spin_orbit_coupling_eV": 2.6, "spin_orbit_coupling_included": true, "bare_ionisation_energy_eV": 5.47, "bare_electron_affinity_eV": 2.53}, "fit": "1 cell of Bi₂O₃(10-1) on 4 of Ga₂AsP(001), with [010] along [010], in 61.2 Å² and 134 atoms; the film is strained by +4.4% and −2.9% in the plane and −0.7% along its normal", "values": {"valence_offset_eV": -1.69, "conduction_offset_eV": -0.51, "work_of_separation_J_per_m2": 0.92, "shortest_distance_across_A": 1.82, "interface_dipole_eV": -1.31, "alignment": "staggered (type II), with the lower conduction edge in Bi₂O₃ and the higher valence edge in Ga₂AsP"}, "standard_errors": {}, "definitions": {"valence_offset_eV": "The film's valence edge less the substrate's.", "conduction_offset_eV": "The film's conduction edge less the substrate's.", "work_of_separation_J_per_m2": "The energy to part the interface into two relaxed slabs, with the film still strained.", "shortest_distance_across_A": "The shortest distance between an atom of the substrate and one of the film.", "interface_dipole_eV": "How far joining raises the film's levels against the substrate's, from where a common vacuum level puts them."}, "search": ["the learned potential PET-MAD, with D3's dispersion, relaxed 32 placings of 2 pairs of endings, and has a work of separation of 0.91 J/m² for this one", "Ga₂AsP(001) is made neutral by a partly filled outer plane, and ends, before relaxing and in 2 cells of its face, in Ga, P₂ at 1.3 Å, Ga₂ at 2.7 Å", "Bi₂O₃ ends, before relaxing and in one cell of its face, in BiO, BiO at 0.7 Å, O at 1.0 Å, O₂ at 1.9 Å (the cut goes through a plane of Bi₂O₂, and leaves it partly filled, with BiO)", "Ga₂AsP's indices are on its ordered cell's axes, and its (001) is the (100) face of its parent zincblende"], "other_endings": ["in the same DFT with Ga₂AsP ending in Ga, As₂ at 1.4 Å, Ga₂ at 2.9 Å, which ranks 0.12 J/m² behind: valence offset −1.74 eV, conduction offset −0.57 eV, dipole −1.21 eV and work of separation 0.80 J/m², with a bare ionisation energy of 4.93 eV for Ga₂AsP and O–Ga nearest across (its joined cell's furthest atom, of Bi, moved 1.02 Å)"], "bonding": "shortest distance across 1.82 Å (O–Ga, the film's atom first); contacts within 1.17 times their covalent radii and 0.7 Å of both atoms' shortest: O–Ga 4.9 per nm² at 1.82–2.00 Å, Bi–P 4.9 per nm² at 2.70–2.92 Å", "structure": {"cell_A": [[0.0, 7.824, 0.0], [-7.824, 0.0, 0.0], [0.0, 0.0, 53.76]], "symbols": "Ga As As Ga Ga P P Ga Ga As As Ga Ga P P Ga Ga As As Ga Ga P P Ga Ga As As Ga Ga P P Ga Ga As As Ga Ga P P Ga Ga As As Ga Ga P P Ga Ga As As Ga Ga P P Ga Ga As As Ga Ga P P Ga Bi O Bi O O O O Bi Bi O O Bi Bi O O O O Bi Bi O O Bi Bi O O O O Bi Bi O O Bi Bi O O O O Bi Bi O O Bi Bi O O O O Bi Bi O O Bi Bi O O O O Bi Bi O O Bi Bi O O O O Bi O Bi", "substrate_atoms": 64, "positions_from_the_learned_potential_A": [[-1.96, 3.92, 6.73], [-0.32, 0.0, 6.85], [-7.5, 3.92, 6.85], [-7.82, 5.87, 8.38], [-0.0, 1.96, 8.37], [-5.87, 1.95, 9.75], [-5.87, 5.88, 9.75], [-5.87, 3.91, 11.08], [-1.96, 3.91, 11.08], [0.0, 0.0, 12.52], [0.0, 3.91, 12.52], [0.0, 5.87, 13.96], [0.0, 1.96, 13.96], [-5.87, 1.96, 15.3], [-5.87, 5.87, 15.3], [-5.87, 3.91, 16.64], [-1.96, 3.91, 16.64], [0.0, 0.0, 18.08], [0.0, 3.91, 18.08], [0.0, 5.87, 19.52], [0.0, 1.96, 19.52], [-5.87, 1.96, 20.86], [-5.87, 5.87, 20.86], [-5.88, 3.92, 22.21], [-1.93, 3.93, 22.22], [-0.0, 7.75, 23.59], [-7.82, 3.93, 23.68], [-7.78, 5.9, 25.16], [-7.76, 1.87, 24.98], [-5.83, 1.87, 26.28], [-5.93, 6.07, 26.64], [-5.91, 3.91, 27.43], [-5.87, 0.0, 6.73], [-4.23, 3.92, 6.85], [-3.59, 0.01, 6.85], [-3.91, 1.96, 8.38], [-3.91, 5.87, 8.37], [-1.96, 5.86, 9.75], [-1.95, 1.96, 9.75], [-1.96, 0.0, 11.08], [-5.87, 0.0, 11.08], [-3.91, 3.91, 12.52], [-3.91, 0.0, 12.52], [-3.91, 1.96, 13.96], [-3.91, 5.87, 13.96], [-1.96, 5.87, 15.3], [-1.96, 1.96, 15.3], [-1.96, 0.0, 16.64], [-5.87, 0.0, 16.64], [-3.91, 3.91, 18.08], [-3.91, 0.0, 18.08], [-3.91, 1.96, 19.52], [-3.91, 5.87, 19.52], [-1.96, 5.87, 20.86], [-1.96, 1.96, 20.86], [-1.97, 7.81, 22.2], [-5.86, 7.82, 22.19], [-3.91, 3.99, 23.62], [-3.91, 7.81, 23.64], [-3.93, 2.0, 24.97], [-4.07, 5.89, 25.16], [-2.02, 5.78, 26.41], [-1.91, 1.91, 26.3], [-2.31, 7.77, 27.4], [-6.88, 3.54, 46.88], [-4.78, 2.81, 47.03], [-3.63, 4.39, 46.3], [-1.5, 3.71, 46.15], [-5.97, 5.19, 45.97], [-2.54, 0.83, 44.96], [-6.94, 2.54, 45.08], [-4.71, 1.36, 44.86], [-1.84, 6.71, 44.29], [-3.75, 3.33, 44.48], [-7.39, 7.24, 44.2], [-1.29, 2.68, 44.3], [-6.29, 5.49, 43.77], [-4.12, 6.5, 43.55], [-0.7, 4.68, 43.29], [-4.98, 1.45, 42.7], [-1.63, 7.37, 42.3], [-7.49, 0.63, 42.15], [-4.46, 3.43, 41.67], [-6.27, 6.76, 41.65], [-2.26, 2.85, 41.61], [-4.07, 7.34, 41.57], [-1.04, 4.54, 41.12], [-6.89, 3.47, 40.89], [-3.47, 5.38, 40.65], [-7.76, 0.71, 39.94], [-4.34, 2.62, 39.7], [-2.36, 1.55, 39.47], [-7.15, 6.58, 39.0], [-1.16, 3.28, 39.0], [-4.93, 7.19, 38.92], [-6.77, 2.67, 38.92], [-3.73, 5.46, 38.45], [-1.75, 6.53, 38.22], [-6.15, 4.62, 37.98], [-2.62, 1.47, 37.27], [-7.03, 7.39, 37.03], [-5.05, 0.63, 36.8], [-2.01, 3.43, 36.33], [-3.85, 6.73, 36.33], [-7.61, 2.82, 36.25], [-1.63, 7.34, 36.25], [-6.41, 4.54, 35.78], [-4.44, 3.47, 35.55], [-1.02, 5.38, 35.31], [-5.31, 0.71, 34.6], [-1.89, 2.62, 34.36], [-7.74, 1.55, 34.13], [-4.69, 6.62, 33.67], [-6.55, 3.24, 33.51], [-2.45, 7.23, 33.48], [-4.22, 2.63, 33.6], [-1.26, 5.48, 33.1], [-7.13, 6.59, 33.03], [-3.68, 4.61, 32.68], [-0.25, 1.31, 31.94], [-4.7, 7.54, 31.77], [-2.39, 0.55, 31.36], [-7.21, 3.45, 31.12], [-1.3, 6.58, 30.94], [-5.18, 2.72, 30.92], [-6.85, 7.22, 31.02], [-3.92, 4.54, 30.5], [-2.24, 2.97, 30.35], [-6.09, 5.24, 30.65], [-3.16, 0.35, 28.96], [-7.22, 3.23, 28.75], [-5.09, 1.41, 28.93], [-4.33, 3.37, 28.4], [-1.6, 3.6, 28.35]], "relaxed_positions_A": [[-1.96, 3.92, 6.73], [-0.32, 0.0, 6.85], [-7.5, 3.92, 6.85], [-7.82, 5.87, 8.38], [-0.0, 1.96, 8.37], [-5.87, 1.95, 9.75], [-5.87, 5.88, 9.75], [-5.87, 3.91, 11.08], [-1.96, 3.91, 11.08], [0.0, 0.0, 12.52], [0.0, 3.91, 12.52], [0.0, 5.87, 13.96], [0.0, 1.96, 13.96], [-5.87, 1.96, 15.3], [-5.87, 5.87, 15.3], [-5.87, 3.91, 16.64], [-1.96, 3.91, 16.64], [0.0, 0.0, 18.08], [0.0, 3.91, 18.08], [0.0, 5.87, 19.52], [0.0, 1.96, 19.52], [-5.87, 1.96, 20.86], [-5.87, 5.87, 20.86], [-5.87, 3.92, 22.21], [-1.93, 3.93, 22.22], [-0.0, 7.74, 23.61], [-7.81, 3.93, 23.69], [-7.77, 5.89, 25.2], [-7.77, 1.87, 24.99], [-5.83, 1.88, 26.31], [-5.93, 6.09, 26.69], [-5.87, 3.92, 27.46], [-5.87, 0.0, 6.73], [-4.23, 3.92, 6.85], [-3.59, 0.01, 6.85], [-3.91, 1.96, 8.38], [-3.91, 5.87, 8.37], [-1.96, 5.86, 9.75], [-1.95, 1.96, 9.75], [-1.96, 0.0, 11.08], [-5.87, 0.0, 11.08], [-3.91, 3.91, 12.52], [-3.91, 0.0, 12.52], [-3.91, 1.96, 13.96], [-3.91, 5.87, 13.96], [-1.96, 5.87, 15.3], [-1.96, 1.96, 15.3], [-1.96, 0.0, 16.64], [-5.87, 0.0, 16.64], [-3.91, 3.91, 18.08], [-3.91, 0.0, 18.08], [-3.91, 1.96, 19.52], [-3.91, 5.87, 19.52], [-1.96, 5.87, 20.86], [-1.96, 1.96, 20.86], [-1.97, 7.81, 22.2], [-5.86, 7.82, 22.2], [-3.91, 3.98, 23.64], [-3.91, 7.8, 23.64], [-3.92, 1.99, 24.99], [-4.08, 5.89, 25.18], [-2.02, 5.77, 26.43], [-1.91, 1.9, 26.32], [-2.25, 7.77, 27.46], [-6.91, 3.54, 46.9], [-4.82, 2.81, 47.04], [-3.67, 4.4, 46.32], [-1.53, 3.71, 46.16], [-6.0, 5.2, 45.98], [-2.58, 0.83, 44.98], [-6.98, 2.55, 45.09], [-4.75, 1.37, 44.88], [-1.87, 6.71, 44.31], [-3.79, 3.33, 44.5], [-7.42, 7.24, 44.21], [-1.32, 2.68, 44.32], [-6.32, 5.49, 43.78], [-4.16, 6.51, 43.57], [-0.73, 4.68, 43.31], [-5.01, 1.45, 42.71], [-1.66, 7.37, 42.31], [-7.52, 0.63, 42.17], [-4.49, 3.43, 41.69], [-6.3, 6.77, 41.67], [-2.29, 2.85, 41.62], [-4.1, 7.34, 41.59], [-1.07, 4.54, 41.13], [-6.92, 3.48, 40.91], [-3.5, 5.38, 40.67], [-7.79, 0.71, 39.96], [-4.37, 2.62, 39.71], [-2.4, 1.55, 39.49], [-7.18, 6.58, 39.02], [-1.2, 3.28, 39.02], [-4.96, 7.19, 38.93], [-6.8, 2.67, 38.94], [-3.76, 5.46, 38.46], [-1.78, 6.53, 38.24], [-6.19, 4.63, 38.0], [-2.66, 1.47, 37.29], [-7.06, 7.39, 37.04], [-5.08, 0.63, 36.82], [-2.04, 3.43, 36.35], [-3.88, 6.73, 36.35], [-7.65, 2.82, 36.26], [-1.66, 7.34, 36.26], [-6.45, 4.54, 35.79], [-4.47, 3.48, 35.57], [-1.05, 5.38, 35.33], [-5.34, 0.71, 34.62], [-1.92, 2.62, 34.37], [-7.77, 1.55, 34.15], [-4.72, 6.61, 33.69], [-6.56, 3.25, 33.58], [-2.5, 7.22, 33.52], [-4.28, 2.64, 33.59], [-1.28, 5.48, 33.11], [-7.19, 6.64, 33.05], [-3.72, 4.63, 32.7], [-0.3, 1.34, 31.98], [-4.75, 7.56, 31.81], [-2.42, 0.58, 31.38], [-7.21, 3.48, 31.09], [-1.34, 6.6, 30.98], [-5.17, 2.77, 30.96], [-6.9, 7.26, 31.04], [-3.92, 4.59, 30.53], [-2.27, 3.05, 30.4], [-6.15, 5.29, 30.66], [-3.1, 0.38, 29.02], [-7.16, 3.2, 28.8], [-5.05, 1.44, 28.94], [-4.28, 3.4, 28.43], [-1.58, 3.63, 28.37]], "largest_force_eV_per_A": 0.023}, "notes_on_the_results": {"warnings": ["Ga₂AsP's bare levels, and so the dipole, are those of its partly filled plane, and may be far from a real surface's. So may the line-up, where the crystals hardly bond.", "Bi₂O₃'s bare levels, and so the dipole, are those of its partly filled plane, and may be far from a real surface's. So may the line-up, where the crystals hardly bond.", "The comparison with measurements had no search of the whole zone, and took every spin–orbit shift from r²SCAN, so it doesn't test how the edges of Bi₂O₃ are found here."]}, "run_times": ["structure search with the learned potential PET-MAD and D3 (134 atoms): 338 s on 16 vCPUs (AMD EPYC).", "r²SCAN+rVV10 potentials and edges of a bulk crystal in our DFT code, 2 runs (4 to 20 atoms): 7 to 8 s each on 16 vCPUs (AMD EPYC, Intel Xeon).", "HSE06 band edges of a bulk crystal in our DFT code (4 atoms): 6 s on 16 vCPUs (AMD EPYC).", "HSE06 band edges of a bulk crystal in our DFT code (20 atoms): 19 s on 60 vCPUs (Intel Xeon).", "r²SCAN+rVV10 relaxation of a slab in our DFT code, 5 runs (64 to 134 atoms): 43 to 539 s each on 16 vCPUs (AMD EPYC, Intel Xeon).", "r²SCAN+rVV10 single point of a slab in our DFT code, 5 runs (64 to 134 atoms): 50 to 472 s each on 16 vCPUs (AMD EPYC, Intel Xeon).", "HSE06 band edges of Ga₂AsP, at listed points and over the zone, in our DFT code (4 atoms): 11 s on 16 vCPUs (Intel Xeon).", "HSE06 band edges of Bi₂O₃, at listed points and over the zone, in our DFT code (20 atoms): 18 s on 16 vCPUs (AMD EPYC).", "HSE06 band edges of Bi₂O₃ over the zone, without and with spin–orbit coupling, each started from r²SCAN, in our DFT code (20 atoms): 169 s on 16 vCPUs (Intel Xeon)."]}